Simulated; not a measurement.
{"material": "P-4m2 AlInP₂(100) [zincblende (110)] on Pnma PbBi₂S₄(001)", "family": "junctions of semiconductors and insulators", "design": {"substrate": "PbBi2S4", "film": "AlInP2", "fit": 1}, "method": "One abrupt interface between two stoichiometric slabs in vacuum, at 0 K, with the film strained to the substrate. Indices are on the axes of each space group's standard setting. Each crystal was relaxed beforehand in r²SCAN+rVV10 in VASP. The learned potential PET-MAD ranked its faces and endings, and with D3 chose the arrangement, and but for magnetic metals and some other magnets set the film's thinning and inner displacements and each slab's far face, which DFT holds as they are. r²SCAN+rVV10 in our DFT code (PAW, 480 eV, dipole correction) relaxed up to 6 Å on each side of the interface, and the same atoms of each slab alone, for up to three pairs of endings. The values are those of the pair with the highest work of separation less the cost of its two cuts, which is the potential's less what the bare slabs gain in DFT. Band edges are those of the unstrained bulk crystals in HSE06, plus any spin–orbit shift, lined up by the atoms' potentials in each slab's middle, and followed to the interface along any field there. The spin–orbit shifts of PbBi₂S₄ are HSE06's own, on that build. They're how far the whole zone's edges move, against the mean potential, when the coupling is turned on. The spin–orbit shifts of AlInP₂ are from r²SCAN in VASP.", "check_against_measurements": {"summary": "The valence offsets were compared with published measurements on 103 pairs, whatever face was measured, and the conduction offsets on 40, many of them derived from measured gaps. They were 0.91 and 0.93 eV off (root mean square). Half of the valence offsets were within 0.38 eV, but 19 missed by over 1 eV, and the worst by 3.9 eV. Sorted afterwards, those with a face that is said to be made neutral by a partly filled plane, or with a warning of a field, did no better than predicting no change, and those with a gap of over 6 eV were about 1.2 eV off. The work and the dipole are unchecked. About a fifth of the library was added after this comparison: most of its magnets, ordered alloys and semimetals, every crystal of over 24 atoms, and those with Pr, Nd or a noble gas.", "properties": {"valence offset": {"bar": "missed, with a mean error in a change of 0.92 eV, against a bar of 0.35 and 1.76 for predicting no change", "least_change_taken_as_resolved": "0.95 eV"}, "conduction offset": {"bar": "missed, with a mean error in a change of 0.70 eV, against a bar of 0.35 and 1.42 for predicting no change", "least_change_taken_as_resolved": "0.95 eV"}}}, "warnings": ["Under this face, AlInP₂'s ordered cell has planes with unlike shares of In and Al, where a random alloy's are alike. So its bare levels and the values belong to this ordering and ending, and needn't be the alloy's.", "Only those faces of PbBi₂S₄ that have small cells were tried, so it may have one of lower energy.", "AlInP₂ is a small ordered cell, which stands for a crystal whose mixed atoms are usually disordered. Its gap and band edges may differ from a random one's by a few tenths of an eV.", "Nothing tests how far the two crystals would react in time, or whether this interface could be grown. Other faces, endings or oxygen contents can give very different values."], "caution": "Some of these results are doubtful; see the notes after them.", "substrate": {"formula": "PbBi2S4", "space_group": "Pnma", "lattice_lengths_A": [11.753, 4.082, 14.526], "face": "(001)", "cells_in_the_ending": 1, "outer_planes_before_relaxing": "S₂, Pb at 0.9 Å, Bi₂S at 1.7 Å, S at 2.9 Å", "on_the_relaxed_bare_face": "each element's outermost atom lies at a depth of 0.0 Å for S, 1.2 Å for Pb and 1.4 Å for Bi", "hse06_gap_eV": 1.12, "r2scan_rvv10_gap_without_spin_orbit_coupling_eV": 1.34, "spin_orbit_coupling_included": true, "bare_ionisation_energy_eV": 6.28, "bare_electron_affinity_eV": 5.16}, "film": {"formula": "AlInP2", "space_group": "P-4m2", "lattice_lengths_A": [4.0, 4.0, 5.688], "face": "(100)", "cells_in_the_ending": 1, "outer_planes_before_relaxing": "AlP, InP at 2.0 Å", "on_the_relaxed_bare_face": "each element's outermost atom lies at a depth of 0.0 Å for P, 0.6 Å for Al and 2.1 Å for In", "note": "The lattice lengths are the unstrained crystal's, and the bare levels the strained film's.", "hse06_gap_eV": 2.19, "r2scan_rvv10_gap_without_spin_orbit_coupling_eV": 1.84, "spin_orbit_coupling_included": true, "bare_ionisation_energy_eV": 6.04, "bare_electron_affinity_eV": 3.85}, "fit": "2 cells of AlInP₂(100) on 1 of PbBi₂S₄(001), with [010] along [010], in 48.0 Å² and 96 atoms; the film is strained by +3.3% and +2.1% in the plane and −1.7% along its normal", "values": {"valence_offset_eV": -0.1, "conduction_offset_eV": 0.96, "work_of_separation_J_per_m2": 0.99, "shortest_distance_across_A": 2.28, "interface_dipole_eV": -0.35, "alignment": "between types I and II, as the two valence edges are nearly level"}, "standard_errors": {}, "definitions": {"valence_offset_eV": "The film's valence edge less the substrate's.", "conduction_offset_eV": "The film's conduction edge less the substrate's.", "work_of_separation_J_per_m2": "The energy to part the interface into two relaxed slabs, with the film still strained.", "shortest_distance_across_A": "The shortest distance between an atom of the substrate and one of the film.", "interface_dipole_eV": "How far joining raises the film's levels against the substrate's, from where a common vacuum level puts them."}, "search": ["the learned potential PET-MAD, with D3's dispersion, relaxed 32 placings of 2 pairs of endings, and has a work of separation of 1.03 J/m² for this one", "PbBi₂S₄ ends, before relaxing and in one cell of its face, in S₂, Pb at 0.9 Å, Bi₂S at 1.7 Å, S at 2.9 Å", "AlInP₂ ends, before relaxing and in one cell of its face, in AlP, InP at 2.0 Å", "AlInP₂'s indices are on its ordered cell's axes, and its (100) is the (110) face of its parent zincblende"], "other_endings": ["in the same DFT with AlInP₂ ending in InP, AlP at 2.0 Å, which ranks 0.19 J/m² behind: valence offset −0.01 eV, conduction offset +1.05 eV, dipole −0.40 eV and work of separation 0.79 J/m², with a bare ionisation energy of 5.90 eV for AlInP₂ and P–S nearest across (its joined cell's furthest atom, of Bi, moved 1.09 Å)"], "bonding": "shortest distance across 2.28 Å (Al–S, the film's atom first); contacts within 1.17 times their covalent radii and 0.7 Å of both atoms' shortest: Al–S 4.2 per nm² at 2.28–2.36 Å, P–Bi 2.1 per nm² at 2.62 Å", "structure": {"cell_A": [[4.082, 0.0, 0.0], [0.0, 11.753, 0.0], [0.0, 0.0, 61.44]], "symbols": "S S Pb Bi Bi S S S S Bi Bi Pb S S S S Pb Bi Bi S S S S Bi Bi Pb S S S S Pb Bi Bi S S S S Bi Bi Pb S S S S Pb Bi Bi S S S S Bi Bi Pb S S In P Al P In P Al P In P Al P In P Al P In P Al P In P Al P In P Al P In P Al P In P Al P In P Al P", "substrate_atoms": 56, "positions_from_the_learned_potential_A": [[1.02, 11.45, 6.87], [3.06, 3.12, 7.12], [1.02, 8.9, 8.07], [3.06, 0.8, 8.27], [1.03, 4.33, 8.63], [3.06, 6.43, 8.58], [3.06, 9.72, 9.83], [1.02, 1.96, 10.2], [1.02, 5.21, 11.34], [3.06, 6.98, 11.24], [1.02, 10.94, 11.66], [3.06, 2.91, 12.2], [1.02, 8.67, 12.9], [3.06, 0.21, 13.09], [3.06, 6.08, 14.16], [1.02, 2.8, 14.35], [3.06, 8.79, 15.04], [1.02, 5.08, 15.67], [3.06, 1.2, 15.84], [1.02, 11.13, 15.93], [1.02, 7.81, 17.07], [3.06, 3.94, 17.43], [3.06, 0.63, 18.58], [1.02, 10.55, 18.67], [3.06, 6.67, 18.83], [1.02, 2.96, 19.47], [3.06, 8.95, 20.16], [1.02, 5.67, 20.35], [1.02, 11.55, 21.42], [3.06, 3.08, 21.61], [1.02, 8.84, 22.3], [3.06, 0.79, 22.94], [1.02, 4.68, 23.1], [3.06, 6.5, 23.19], [3.06, 9.82, 24.34], [1.02, 1.93, 24.7], [1.02, 5.25, 25.84], [3.06, 7.08, 25.93], [1.02, 10.96, 26.1], [3.06, 2.91, 26.73], [1.02, 8.67, 27.42], [3.06, 0.21, 27.62], [3.06, 6.08, 28.68], [1.02, 2.8, 28.87], [3.06, 8.79, 29.57], [1.04, 5.04, 30.27], [3.09, 1.38, 30.39], [1.06, 11.17, 30.49], [1.01, 7.92, 31.66], [3.03, 3.75, 31.75], [3.21, 0.6, 33.17], [1.1, 10.19, 32.89], [1.25, 6.81, 34.67], [1.19, 2.18, 34.25], [3.26, 9.0, 34.99], [3.28, 4.85, 34.86], [1.2, 2.46, 54.0], [3.25, 9.64, 54.57], [3.25, 10.87, 52.55], [1.21, 0.42, 52.52], [1.2, 2.04, 50.5], [3.24, 9.5, 50.54], [3.24, 10.84, 48.56], [1.2, 0.4, 48.56], [1.2, 2.03, 46.6], [3.24, 9.48, 46.6], [3.24, 10.84, 44.63], [1.2, 0.4, 44.63], [1.2, 2.03, 42.66], [3.24, 9.48, 42.66], [3.25, 10.91, 40.75], [1.21, 0.43, 40.68], [1.21, 1.86, 38.55], [3.25, 9.62, 38.77], [3.24, 10.7, 36.62], [1.2, 0.28, 36.47], [1.2, 8.33, 54.0], [3.25, 3.77, 54.57], [3.25, 4.99, 52.55], [1.21, 6.3, 52.52], [1.2, 7.92, 50.5], [3.24, 3.63, 50.54], [3.24, 4.96, 48.56], [1.2, 6.27, 48.56], [1.2, 7.9, 46.6], [3.24, 3.6, 46.6], [3.24, 4.96, 44.63], [1.2, 6.27, 44.63], [1.2, 7.9, 42.66], [3.24, 3.6, 42.66], [3.24, 4.91, 40.68], [1.2, 6.25, 40.7], [1.21, 8.14, 38.94], [3.25, 3.43, 38.74], [3.28, 5.12, 37.12], [1.23, 6.33, 37.24]], "relaxed_positions_A": [[1.02, 11.45, 6.87], [3.06, 3.12, 7.12], [1.02, 8.9, 8.07], [3.06, 0.8, 8.27], [1.03, 4.33, 8.63], [3.06, 6.43, 8.58], [3.06, 9.72, 9.83], [1.02, 1.96, 10.2], [1.02, 5.21, 11.34], [3.06, 6.98, 11.24], [1.02, 10.94, 11.66], [3.06, 2.91, 12.2], [1.02, 8.67, 12.9], [3.06, 0.21, 13.09], [3.06, 6.08, 14.16], [1.02, 2.8, 14.35], [3.06, 8.79, 15.04], [1.02, 5.08, 15.67], [3.06, 1.2, 15.84], [1.02, 11.13, 15.93], [1.02, 7.81, 17.07], [3.06, 3.94, 17.43], [3.06, 0.63, 18.58], [1.02, 10.55, 18.67], [3.06, 6.67, 18.83], [1.02, 2.96, 19.47], [3.06, 8.95, 20.16], [1.02, 5.67, 20.35], [1.02, 11.55, 21.42], [3.06, 3.08, 21.61], [1.02, 8.84, 22.3], [3.06, 0.79, 22.94], [1.02, 4.68, 23.1], [3.06, 6.5, 23.19], [3.06, 9.82, 24.34], [1.02, 1.93, 24.7], [1.02, 5.25, 25.84], [3.06, 7.08, 25.93], [1.02, 10.96, 26.1], [3.06, 2.91, 26.73], [1.02, 8.67, 27.42], [3.06, 0.21, 27.62], [3.06, 6.08, 28.68], [1.02, 2.8, 28.87], [3.06, 8.79, 29.57], [1.05, 5.04, 30.26], [3.09, 1.38, 30.36], [1.07, 11.17, 30.49], [0.99, 7.94, 31.67], [3.02, 3.72, 31.76], [3.22, 0.59, 33.17], [1.1, 10.22, 32.9], [1.25, 6.81, 34.65], [1.19, 2.2, 34.19], [3.26, 8.99, 35.01], [3.28, 4.85, 34.85], [1.21, 2.45, 54.03], [3.26, 9.64, 54.6], [3.26, 10.87, 52.58], [1.22, 0.42, 52.55], [1.21, 2.04, 50.53], [3.25, 9.5, 50.57], [3.25, 10.84, 48.59], [1.21, 0.39, 48.59], [1.21, 2.03, 46.63], [3.25, 9.47, 46.63], [3.25, 10.84, 44.66], [1.21, 0.39, 44.66], [1.21, 2.03, 42.69], [3.25, 9.47, 42.69], [3.25, 10.9, 40.76], [1.21, 0.44, 40.7], [1.21, 1.85, 38.55], [3.25, 9.61, 38.78], [3.24, 10.71, 36.63], [1.2, 0.29, 36.46], [1.21, 8.33, 54.03], [3.26, 3.76, 54.6], [3.26, 4.99, 52.58], [1.22, 6.3, 52.55], [1.21, 7.92, 50.53], [3.25, 3.63, 50.57], [3.25, 4.96, 48.59], [1.21, 6.27, 48.59], [1.21, 7.9, 46.63], [3.25, 3.6, 46.63], [3.25, 4.96, 44.66], [1.21, 6.27, 44.66], [1.21, 7.9, 42.69], [3.25, 3.6, 42.69], [3.25, 4.91, 40.69], [1.21, 6.26, 40.73], [1.21, 8.12, 38.94], [3.26, 3.43, 38.75], [3.28, 5.11, 37.11], [1.24, 6.32, 37.23]], "largest_force_eV_per_A": 0.053}, "notes_on_the_results": {"warnings": ["The joined cell has rearranged, moving an atom of Bi in PbBi₂S₄ by 2.2 Å, and another search could end elsewhere.", "The comparison with measurements had no search of the whole zone, and took every spin–orbit shift from r²SCAN, so it doesn't test how the edges of PbBi₂S₄ are found here."]}, "run_times": ["structure search with the learned potential PET-MAD and D3 (96 atoms): 137 s on 16 vCPUs (AMD EPYC).", "r²SCAN+rVV10 potentials and edges of a bulk crystal in our DFT code, 2 runs (4 to 28 atoms): 5 to 18 s each on 16 vCPUs (AMD EPYC, Intel Xeon).", "HSE06 band edges of a bulk crystal in our DFT code (28 atoms): 17 s on 60 vCPUs (AMD EPYC).", "HSE06 band edges of a bulk crystal in our DFT code (4 atoms): 7 s on 16 vCPUs (AMD EPYC).", "r²SCAN+rVV10 relaxation of a slab in our DFT code, 5 runs (40 to 96 atoms): 79 to 690 s each on 16 vCPUs (Intel Xeon).", "r²SCAN+rVV10 single point of a slab in our DFT code, 5 runs (40 to 96 atoms): 20 to 128 s each on 16 vCPUs (AMD EPYC, Intel Xeon).", "HSE06 band edges of PbBi₂S₄, at listed points and over the zone, in our DFT code (28 atoms): 31 s on 16 vCPUs (AMD EPYC).", "HSE06 band edges of PbBi₂S₄ over the zone, without and with spin–orbit coupling, each started from r²SCAN, in our DFT code (28 atoms): 359 s on 16 vCPUs (Intel Xeon).", "HSE06 band edges of AlInP₂, at listed points and over the zone, in our DFT code (4 atoms): 9 s on 16 vCPUs (AMD EPYC)."]}